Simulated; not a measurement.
{"formula": "RbNp2SbS8", "space_group": "Cm", "property": "orbital make-up of the electronic states", "method": {"name": "r²SCAN+rVV10, with Löwdin's projections of the states", "program": "our DFT code", "known_error": "In our tests on 61 crystals, our DFT code and VASP agreed within 0.05 eV on a centre and 1 point on a share nine times in ten, but another choice of orbitals often changes a share by 10 to 60% of itself, and typically moves a centre by 0.1 eV, or by 0.3 for an early metal's d and 0.7 for a metal's p."}, "notes": ["Our DFT code projects the states on free atoms' orbitals, made orthogonal by Löwdin's method, and our own script averages over energy, so counts and shares are approximate.", "A shell's centre is the mean energy of the middle 80% of its filled states, over all its element's atoms, and its marks are the means around their 10% and 90% points. Its count includes its share of the bonds, so a formally empty shell has one too.", "Energies are from the valence-band top, and states are counted down to −12 eV, or −17 for Rb 4p, Np 6d, Sb 5s, Sb 5p and S 3p. A shell may have gaps between its marks, so its centre is a mean and needn't be a level. Weight in a distant band can pull a mark far out, and the centre too.", "In reality the 5f states of Np are much changed by spin–orbit coupling and by correlation, which are left out, so their figures are only a rough guide.", "The shares of the highest filled and the lowest empty state are means over any states that are degenerate with them. Those within 0.3 eV can differ, since a flatter band nearby can outweigh that state.", "The rest of the states lies in shells that aren't named, such as most elements' outer s, or in no orbital, as between the atoms. Most metals' empty p shells aren't projected on, so their neighbours' counts and shares take in part of that weight.", "The d shell of Np is wide enough to take in part of the neighbours' states, so its weight in the filled states can be too high.", "These states are calculated without spin–orbit coupling, which would split Rb 4p and Sb 5p.", "The remaining notes are on the crystal's structure and ground state.", "A partly filled 5f shell has several states in r²SCAN, and a calculation can end in one that is up to 0.1 eV per atom above the lowest, with another gap and another ranking of the magnetic orders.", "The ground state's moments on neptunium are the spins alone, without the orbital moments that spin–orbit coupling brings. The real moments on neptunium, and their order, may be quite different, or they may vanish.", "r²SCAN puts the filled 5f levels of neptunium too high and the empty ones too low, so the real gap may be much wider than r²SCAN's.", "r²SCAN+rVV10 can choose the wrong magnetic order, or give one to a crystal that really has none."], "caution": "The crystal's structure or ground state is in some doubt; see the notes after the results.", "structure": {"cell": {"a": 7.996, "b": 11.102, "c": 7.177, "beta": 106.41}, "sites": [["Rb", "2a", 0, 0, 0], ["Np", "4b", 0.1296, 0.2519, 0.5304], ["Sb", "2a", 0.456, 0, 0.838], ["S", "2a", 0.1603, 0, 0.6175], ["S", "2a", 0.6445, 0, 0.6212], ["S", "4b", 0.3227, 0.1653, 0.2828], ["S", "4b", 0.3153, 0.3506, 0.2938], ["S", "4b", 0.4467, 0.2396, 0.7956]], "relaxed_in": "r²SCAN+rVV10", "starting_structure": "a guess, made by putting other elements into another crystal's structure, and relaxing or resizing it with learned potentials"}, "values": {"filled_shells": {"Rb 4p": {"electrons_per_atom": 6.0, "centre_eV": -10.49, "lower_mark_eV": -10.9, "upper_mark_eV": -10.4}, "Np 6d": {"electrons_per_atom": 2.3, "centre_eV": null, "lower_mark_eV": null, "upper_mark_eV": -1.6}, "Np 5f": {"electrons_per_atom": 3.9, "centre_eV": -1.27, "lower_mark_eV": -2.5, "upper_mark_eV": -0.6}, "Sb 5s": {"electrons_per_atom": 1.8, "centre_eV": -8.59, "lower_mark_eV": -13.8, "upper_mark_eV": -1.9}, "Sb 5p": {"electrons_per_atom": 2.4, "centre_eV": null, "lower_mark_eV": null, "upper_mark_eV": -1.5}, "S 3p": {"electrons_per_atom": 4.4, "centre_eV": -3.04, "lower_mark_eV": -5.5, "upper_mark_eV": -1.3}}, "shares_within_0.3_eV_of_the_valence_band_top_percent": {"Np 5f": 56, "S 3p": 37, "Np 6d": 3, "Sb 5p": 2, "the rest": 2}, "shares_within_0.3_eV_of_the_conduction_band_bottom_percent": {"Np 5f": 86, "S 3p": 8, "Np 6d": 3, "Sb 5p": 1, "the rest": 1}, "shares_of_the_highest_filled_state_percent": {"Np 5f": 50, "S 3p": 44, "Sb 5p": 2, "Np 6d": 2, "the rest": 2}, "shares_of_the_lowest_empty_state_percent": {"Np 5f": 92, "S 3p": 4, "Np 6d": 3, "the rest": 1}, "other_spins_edge_below_the_valence_band_top_eV": 0.91, "other_spins_edge_above_the_conduction_band_bottom_eV": 1.0, "top_and_bottom_have_opposite_spins": false}, "ground_state": {"method": "r²SCAN+rVV10", "program": "our DFT code", "energy_above_hull_meV_per_atom": 0, "magnetic_order": "ferromagnetic", "kind_of_order_is_decided_in_this_method": false}, "notes_on_the_results": {"notes": ["Part of Np 6d lies far down, among the s bands, which pull its lower mark down to −13.2 eV, and can pull its centre too, which comes out at −4.84 eV, so neither is given as a value.", "Part of Sb 5p lies far down, among the s bands, which pull its lower mark down to −12.1 eV, and can pull its centre too, which comes out at −4.53 eV, so neither is given as a value.", "The highest energy at which Rb 4p holds most of the states is −10.33 eV, and the next band begins 1.65 eV above that.", "The remaining notes are on the crystal's structure and ground state.", "The magnetic order is undecided, since the lowest states are too close to rank with confidence.", "The magnetic order is in doubt, since the runs that ranked the orders may have filled the orbitals differently."]}, "run_times": {"this_property": ["Our DFT code, r²SCAN+rVV10 single point with density of states (12 atoms, 5×5×5 k-mesh, 648-point k-mesh for the density of states, spin-polarised): 5.5 min on 16 vCPUs (Intel Xeon)."]}}